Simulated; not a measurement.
{"material": "I4/mmm Tb₂O₂Te(103) on F-43m BeTe(110)", "family": "junctions of semiconductors and insulators", "design": {"substrate": "BeTe", "film": "Tb2O2Te", "fit": 1}, "method": "One abrupt interface between two stoichiometric slabs in vacuum, at 0 K, with the film strained to the substrate. Indices are on the axes of each space group's standard setting. Each crystal was relaxed beforehand in r²SCAN+rVV10 in VASP. The learned potential PET-MAD ranked its faces and endings, and with D3 chose the arrangement, and but for magnetic metals and some other magnets set the film's thinning and inner displacements and each slab's far face, which DFT holds as they are. r²SCAN+rVV10 in our DFT code (PAW, 480 eV, dipole correction) relaxed up to 6 Å on each side of the interface, and the same atoms of each slab alone, for up to three pairs of endings. The values are those of the pair with the highest work of separation less the cost of its two cuts, which is the potential's less what the bare slabs gain in DFT. Band edges are those of the unstrained bulk crystals in HSE06, plus any spin–orbit shift from r²SCAN in VASP, lined up by the atoms' potentials in each slab's middle, and followed to the interface along any field there.", "check_against_measurements": {"summary": "The valence offsets were compared with published measurements on 103 pairs, whatever face was measured, and the conduction offsets on 40, many of them derived from measured gaps. They were 0.91 and 0.93 eV off (root mean square). Half of the valence offsets were within 0.38 eV, but 19 missed by over 1 eV, and the worst by 3.9 eV. Sorted afterwards, those with a face that is said to be made neutral by a partly filled plane, or with a warning of a field, did no better than predicting no change, and those with a gap of over 6 eV were about 1.2 eV off. The work and the dipole are unchecked. About a fifth of the library was added after this comparison: most of its magnets, ordered alloys and semimetals, every crystal of over 24 atoms, and those with Pr, Nd or a noble gas.", "properties": {"valence offset": {"bar": "missed, with a mean error in a change of 0.92 eV, against a bar of 0.35 and 1.76 for predicting no change", "least_change_taken_as_resolved": "0.95 eV"}, "conduction offset": {"bar": "missed, with a mean error in a change of 0.70 eV, against a bar of 0.35 and 1.42 for predicting no change", "least_change_taken_as_resolved": "0.95 eV"}}}, "known_limit": "Where our DFT code holds a lanthanide's 4f shell in the core, it uses pslibrary's PAW files with an added f projector. That projector was set by agreement with VASP, so a repeat in VASP isn't wholly independent. Our DFT code often warns that a k-mesh, which is shifted off Γ, lacks the crystal's symmetry. For 107 bulk crystals with that warning, the HSE06 gaps were within 0.1 eV of VASP's. Its effect on the slabs is untested.", "warnings": ["The 4f electrons of Tb are held in the core, as for a trivalent atom, by pslibrary's PAW files with an added f projector that was set by agreement with VASP.", "Nothing tests how far the two crystals would react in time, or whether this interface could be grown. Other faces, endings or oxygen contents can give very different values."], "substrate": {"formula": "BeTe", "space_group": "F-43m", "lattice_lengths_A": [5.645, 5.645, 5.645], "face": "(110)", "cells_in_the_ending": 1, "outer_planes_before_relaxing": "BeTe, BeTe at 2.0 Å", "on_the_relaxed_bare_face": "each element's outermost atom lies at a depth of 0.0 Å for Te and 0.6 Å for Be", "hse06_gap_eV": 2.38, "r2scan_rvv10_gap_without_spin_orbit_coupling_eV": 2.3, "spin_orbit_coupling_included": true, "bare_ionisation_energy_eV": 5.42, "bare_electron_affinity_eV": 3.03}, "film": {"formula": "Tb2O2Te", "space_group": "I4/mmm", "lattice_lengths_A": [3.917, 3.917, 12.436], "face": "(103)", "cells_in_the_ending": 1, "outer_planes_before_relaxing": "O, Tb₂Te at 0.7 Å, O at 1.4 Å, O at 2.8 Å", "on_the_relaxed_bare_face": "each element's outermost atom lies at a depth of 0.0 Å for O, 0.6 Å for Te and 0.7 Å for Tb", "note": "The lattice lengths are the unstrained crystal's, and the bare levels the strained film's.", "hse06_gap_eV": 1.76, "r2scan_rvv10_gap_without_spin_orbit_coupling_eV": 1.54, "spin_orbit_coupling_included": true, "bare_ionisation_energy_eV": 4.58, "bare_electron_affinity_eV": 2.82}, "fit": "2 cells of Tb₂O₂Te(103) on 3 of BeTe(110), with [010] along [1-10], in 67.6 Å² and 140 atoms; the film is strained by +1.9% and −1.0% in the plane and +0.1% along its normal", "values": {"valence_offset_eV": -0.28, "conduction_offset_eV": -0.9, "work_of_separation_J_per_m2": 0.67, "shortest_distance_across_A": 1.55, "interface_dipole_eV": -1.11, "alignment": "staggered (type II), with the lower conduction edge in Tb₂O₂Te and the higher valence edge in BeTe"}, "standard_errors": {}, "definitions": {"valence_offset_eV": "The film's valence edge less the substrate's.", "conduction_offset_eV": "The film's conduction edge less the substrate's.", "work_of_separation_J_per_m2": "The energy to part the interface into two relaxed slabs, with the film still strained.", "shortest_distance_across_A": "The shortest distance between an atom of the substrate and one of the film.", "interface_dipole_eV": "How far joining raises the film's levels against the substrate's, from where a common vacuum level puts them."}, "search": ["the learned potential PET-MAD, with D3's dispersion, relaxed 32 placings, and has a work of separation of 0.73 J/m² for this one", "BeTe ends, before relaxing and in one cell of its face, in BeTe, BeTe at 2.0 Å", "Tb₂O₂Te ends, before relaxing and in one cell of its face, in O, Tb₂Te at 0.7 Å, O at 1.4 Å, O at 2.8 Å", "the potential has no spin, and was given Y in place of Tb"], "other_endings": [], "bonding": "shortest distance across 1.55 Å (O–Be, the film's atom first); contacts within 1.17 times their covalent radii and 0.7 Å of both atoms' shortest: O–Be 1.5 per nm² at 1.55 Å, Te–Be 1.5 per nm² at 2.55 Å, Tb–Te 7.4 per nm² at 3.19–3.71 Å", "structure": {"cell_A": [[3.992, 0.0, 0.0], [0.0, 16.935, 0.0], [0.0, 0.0, 56.0]], "symbols": "Be Te Be Te Be Te Be Te Be Te Be Te Be Te Be Te Be Te Be Te Be Te Be Te Be Te Be Te Be Te Be Te Be Te Be Te Be Te Be Te Be Te Be Te Be Te Be Te Be Te Be Te Be Te Be Te Be Te Be Te O Tb Te Tb O O Tb Te Tb O O Tb Te Tb O O Tb Te Tb O O Tb Te Tb O O Tb Te Tb O O Tb Te Tb O O Tb Te Tb O O Tb Te Tb O O Tb Te Tb O O Tb Te Tb O O Tb Te Tb O O Tb Te Tb O O Tb Te Tb O O Tb Te Tb O O Tb Te Tb O", "substrate_atoms": 60, "positions_from_the_learned_potential_A": [[2.0, 2.41, 7.95], [0.01, 1.3, 7.31], [0.0, 0.01, 9.39], [2.0, 4.24, 9.48], [2.0, 2.81, 11.47], [0.0, 1.4, 11.44], [0.0, 0.0, 13.44], [2.0, 4.23, 13.44], [2.0, 2.82, 15.43], [0.0, 1.41, 15.43], [0.0, 0.0, 17.43], [2.0, 4.23, 17.43], [2.0, 2.82, 19.42], [0.0, 1.41, 19.42], [0.02, 0.03, 21.5], [2.0, 4.15, 21.45], [2.11, 2.71, 23.49], [0.12, 1.32, 23.67], [0.3, 16.64, 25.81], [2.12, 4.39, 25.37], [2.0, 8.06, 7.95], [0.01, 6.95, 7.31], [0.0, 5.66, 9.39], [2.0, 9.88, 9.48], [2.0, 8.46, 11.47], [0.0, 7.04, 11.44], [0.0, 5.64, 13.44], [2.0, 9.88, 13.44], [2.0, 8.47, 15.43], [0.0, 7.06, 15.43], [0.0, 5.64, 17.43], [2.0, 9.88, 17.43], [2.0, 8.47, 19.42], [0.0, 7.06, 19.42], [3.98, 5.58, 21.36], [2.0, 9.94, 21.32], [1.89, 8.55, 23.26], [3.92, 7.18, 23.2], [0.11, 5.45, 24.69], [1.65, 9.84, 25.23], [2.0, 13.7, 7.95], [0.01, 12.59, 7.31], [0.0, 11.3, 9.39], [2.0, 15.53, 9.48], [2.0, 14.1, 11.47], [0.0, 12.69, 11.44], [0.0, 11.29, 13.44], [2.0, 15.52, 13.44], [2.0, 14.11, 15.43], [0.0, 12.7, 15.43], [0.0, 11.29, 17.43], [2.0, 15.52, 17.43], [2.0, 14.11, 19.42], [0.0, 12.7, 19.42], [0.0, 11.32, 21.42], [2.0, 15.55, 21.42], [1.98, 14.05, 23.34], [3.94, 12.68, 23.43], [3.66, 11.19, 25.43], [2.24, 15.23, 25.43], [2.57, 13.67, 48.69], [2.57, 15.76, 47.93], [0.57, 1.51, 48.07], [0.57, 12.9, 48.0], [0.57, 14.96, 47.28], [2.57, 16.22, 45.81], [2.57, 1.45, 45.26], [2.57, 12.67, 45.24], [0.57, 15.49, 45.09], [0.57, 0.67, 44.48], [2.57, 1.99, 43.09], [0.57, 12.56, 42.42], [2.57, 15.36, 42.38], [0.57, 1.24, 42.34], [2.57, 11.81, 41.67], [0.57, 13.12, 40.24], [0.57, 15.22, 39.57], [2.57, 1.09, 39.53], [2.57, 12.37, 39.49], [2.57, 14.48, 38.82], [0.57, 15.78, 37.39], [0.57, 0.95, 36.72], [0.58, 12.22, 36.68], [2.57, 15.03, 36.64], [2.57, 0.2, 35.97], [0.57, 1.51, 34.54], [2.57, 12.08, 33.87], [0.58, 14.88, 33.83], [2.57, 0.76, 33.79], [2.57, 2.87, 33.12], [2.55, 12.66, 31.66], [2.53, 14.8, 31.05], [0.6, 0.59, 30.99], [0.55, 11.88, 30.95], [0.55, 14.05, 30.27], [2.49, 15.46, 28.86], [2.4, 0.67, 28.27], [0.41, 3.19, 28.38], [0.48, 14.67, 28.15], [0.38, 0.02, 27.32], [0.57, 5.2, 48.69], [0.57, 7.29, 47.93], [2.57, 9.98, 48.07], [2.56, 4.43, 48.0], [2.57, 6.49, 47.28], [0.57, 7.75, 45.81], [0.57, 9.91, 45.26], [0.58, 4.2, 45.24], [2.57, 7.02, 45.09], [2.57, 9.14, 44.48], [0.57, 10.46, 43.09], [2.57, 4.1, 42.42], [0.58, 6.9, 42.38], [2.57, 9.71, 42.34], [0.57, 3.35, 41.67], [2.57, 4.65, 40.24], [2.57, 6.76, 39.57], [0.58, 9.56, 39.53], [0.57, 3.9, 39.49], [0.57, 6.01, 38.82], [2.57, 7.32, 37.39], [2.57, 9.42, 36.72], [2.57, 3.75, 36.68], [0.57, 6.57, 36.64], [0.57, 8.67, 35.97], [2.57, 9.98, 34.54], [0.57, 3.62, 33.87], [2.57, 6.42, 33.83], [0.57, 9.23, 33.79], [0.57, 11.33, 33.12], [0.59, 4.18, 31.75], [0.62, 6.3, 31.09], [2.46, 9.15, 30.91], [2.58, 3.42, 31.0], [2.62, 5.54, 30.41], [0.68, 6.65, 28.89], [0.74, 8.7, 28.06], [3.46, 11.79, 27.86], [2.67, 5.88, 28.24], [2.74, 7.92, 27.57]], "relaxed_positions_A": [[2.0, 2.41, 7.95], [0.01, 1.3, 7.31], [0.0, 0.01, 9.39], [2.0, 4.24, 9.48], [2.0, 2.81, 11.47], [0.0, 1.4, 11.44], [0.0, 0.0, 13.44], [2.0, 4.23, 13.44], [2.0, 2.82, 15.43], [0.0, 1.41, 15.43], [0.0, 0.0, 17.43], [2.0, 4.23, 17.43], [2.0, 2.82, 19.42], [0.0, 1.41, 19.42], [0.02, 0.02, 21.5], [2.0, 4.17, 21.44], [2.09, 2.73, 23.47], [0.11, 1.33, 23.66], [0.3, 16.64, 25.82], [2.11, 4.39, 25.37], [2.0, 8.06, 7.95], [0.01, 6.95, 7.31], [0.0, 5.66, 9.39], [2.0, 9.88, 9.48], [2.0, 8.46, 11.47], [0.0, 7.04, 11.44], [0.0, 5.64, 13.44], [2.0, 9.88, 13.44], [2.0, 8.47, 15.43], [0.0, 7.06, 15.43], [0.0, 5.64, 17.43], [2.0, 9.88, 17.43], [2.0, 8.47, 19.42], [0.0, 7.06, 19.42], [3.98, 5.59, 21.36], [1.98, 9.93, 21.33], [1.87, 8.55, 23.28], [3.9, 7.19, 23.21], [0.11, 5.44, 24.69], [1.66, 9.84, 25.25], [2.0, 13.7, 7.95], [0.01, 12.59, 7.31], [0.0, 11.3, 9.39], [2.0, 15.53, 9.48], [2.0, 14.1, 11.47], [0.0, 12.69, 11.44], [0.0, 11.29, 13.44], [2.0, 15.52, 13.44], [2.0, 14.11, 15.43], [0.0, 12.7, 15.43], [0.0, 11.29, 17.43], [2.0, 15.52, 17.43], [2.0, 14.11, 19.42], [0.0, 12.7, 19.42], [-0.01, 11.32, 21.42], [2.0, 15.54, 21.43], [1.99, 14.05, 23.35], [3.94, 12.67, 23.43], [3.67, 11.2, 25.44], [2.25, 15.22, 25.46], [2.57, 13.66, 48.76], [2.57, 15.75, 48.0], [0.57, 1.5, 48.15], [0.57, 12.89, 48.08], [0.57, 14.95, 47.36], [2.57, 16.21, 45.88], [2.57, 1.44, 45.34], [2.57, 12.66, 45.31], [0.57, 15.48, 45.16], [0.57, 0.66, 44.56], [2.57, 1.98, 43.16], [0.58, 12.55, 42.49], [2.57, 15.35, 42.46], [0.57, 1.23, 42.41], [2.57, 11.8, 41.74], [0.57, 13.11, 40.31], [0.58, 15.21, 39.64], [2.57, 1.08, 39.61], [2.57, 12.36, 39.56], [2.57, 14.46, 38.89], [0.57, 15.77, 37.46], [0.58, 0.94, 36.79], [0.58, 12.21, 36.76], [2.57, 15.02, 36.71], [2.57, 0.19, 36.04], [0.57, 1.5, 34.61], [2.57, 12.07, 33.95], [0.58, 14.87, 33.91], [2.57, 0.75, 33.86], [2.57, 2.86, 33.2], [2.56, 12.64, 31.72], [2.55, 14.79, 31.09], [0.66, 0.57, 31.07], [0.56, 11.86, 31.0], [0.56, 14.03, 30.31], [2.51, 15.46, 28.9], [2.4, 0.67, 28.29], [0.42, 3.19, 28.43], [0.5, 14.64, 28.18], [0.38, 0.02, 27.34], [0.57, 5.19, 48.76], [0.57, 7.28, 48.0], [2.57, 9.97, 48.15], [2.57, 4.42, 48.08], [2.57, 6.48, 47.36], [0.57, 7.74, 45.88], [0.57, 9.9, 45.34], [0.58, 4.19, 45.31], [2.57, 7.01, 45.16], [2.57, 9.13, 44.56], [0.57, 10.45, 43.16], [2.57, 4.08, 42.49], [0.58, 6.89, 42.46], [2.57, 9.7, 42.41], [0.57, 3.34, 41.74], [2.57, 4.64, 40.31], [2.57, 6.75, 39.64], [0.58, 9.55, 39.61], [0.57, 3.89, 39.56], [0.57, 6.0, 38.89], [2.57, 7.31, 37.46], [2.57, 9.41, 36.79], [2.57, 3.74, 36.76], [0.57, 6.56, 36.71], [0.57, 8.66, 36.04], [2.57, 9.97, 34.61], [0.58, 3.6, 33.95], [2.57, 6.41, 33.91], [0.57, 9.22, 33.86], [0.57, 11.32, 33.2], [0.59, 4.18, 31.81], [0.62, 6.31, 31.14], [2.44, 9.15, 30.98], [2.58, 3.41, 31.05], [2.62, 5.55, 30.46], [0.68, 6.68, 28.93], [0.76, 8.75, 28.11], [3.4, 11.79, 27.9], [2.67, 5.89, 28.27], [2.76, 7.94, 27.6]], "largest_force_eV_per_A": 0.058}, "run_times": ["structure search with the learned potential PET-MAD and D3 (140 atoms): 275 s on 16 vCPUs (AMD EPYC).", "r²SCAN+rVV10 potentials and edges of a bulk crystal in our DFT code, 2 runs (2 to 5 atoms): 4 to 7 s each on 16 vCPUs (AMD EPYC).", "HSE06 band edges of a bulk crystal in our DFT code (2 atoms): 6 s on 16 vCPUs (Intel Xeon).", "HSE06 band edges of a bulk crystal in our DFT code (5 atoms): 41 s on 16 vCPUs (AMD EPYC).", "r²SCAN+rVV10 relaxation of a slab in our DFT code, 3 runs (60 to 140 atoms): 63 to 734 s each on 16 vCPUs (Intel Xeon).", "r²SCAN+rVV10 single point of a slab in our DFT code, 3 runs (60 to 140 atoms): 62 to 339 s each on 16 vCPUs (Intel Xeon)."]}